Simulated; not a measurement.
{"formula": "Mg6MnN5", "space_group": "P6_3/mcm", "property": "band gap", "method": {"name": "HSE06, without phonons or spin–orbit coupling", "program": "dft", "known_error": "In our tests on 44 magnetic insulators of 3d metals, HSE06 missed the measured gap, mostly an edge of absorption, by 0.7 eV on average, and was usually too wide."}, "notes": ["HSE06's band edges were sought on its k-mesh, at points where the ground state's bands lie at or near their edges, and where its own levels pointed to a narrower gap. So a place that symmetry doesn't fix is usually taken from those bands, and is only rough.", "Excitations within a partly filled d shell can absorb light far below this gap.", "Coordinates of k are in the reciprocal axes of the conventional cell.", "The remaining notes are on the crystal's structure and ground state.", "r²SCAN can choose the wrong magnetic order, or give one to a crystal that really has none."], "structure": {"cell": {"a": 5.569, "c": 10.917}, "sites": [["Mg", "12k", 0.407, 0, 0.1157], ["Mn", "2a", 0, 0, 0.25], ["N", "4d", "1/3", "2/3", 0], ["N", "6g", 0.6878, 0, 0.25]], "relaxed_in": "r²SCAN", "starting_structure": "a guess, made by putting other elements into another crystal's structure, and relaxing or resizing it with learned potentials"}, "values": {"band_gap_eV": 2.6, "gap_type": "indirect", "valence_top_at": "near k = (0.25, 0, 0.5)", "conduction_bottom_at": "Γ", "least_direct_gap_eV": 2.79, "least_direct_gap_at": "Γ"}, "ground_state": {"method": "r²SCAN", "program": "dft", "energy_above_hull_meV_per_atom": 100, "band_gap_eV": 1.67, "magnetic_order": "antiferromagnetic"}, "run_times": {"this_property": ["HSE06 single point with band energies (24 atoms, 32 k-points, bands at 3 k-points, spin-polarised): 2.4 min on 16 vCPUs (AMD EPYC)."]}}